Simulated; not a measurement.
{"property": "ideal shear strength", "host": "MoSi2", "host_structure": "C11b", "load": "shear on (1 1 0) along [1 -1 1]", "hydrostatic_pressure_GPa": -2, "series": ["The ideal strength of C11b MoSi2 in shear on (1 1 0) along [1 -1 1], by pressure"], "definition": "The crystal's (1 1 0) planes, whose normal is z, are sheared evenly towards [1 -1 1], which is x, with its atoms and the other five stresses relaxed. The pressure, which is negative in tension, is applied first and kept. Strains are from that state, and stresses are beyond it. The ideal strength is the first peak of the true stress against the engineering strain, along a path that keeps the cell's periodicity and the symmetry that the load leaves. It is an upper bound for a crystal with no defects, and real ones usually fail far below it.", "method": "r²SCAN, PBEsol and RPBE each relaxed the crystal and followed its own path, in VASP 6.6.1 (a patched build), in a cell of 3 atoms with 4,000 k-points and Methfessel–Paxton smearing of 0.2 eV. All values are from plane waves to 600 eV and the PAW datasets Mo_sv_GW and Si. Stresses were corrected for the basis's Pulay stress. An optimiser of ours relaxed whatever the load's symmetry leaves free, until what was left should change the stress by about 1% or 0.02 GPa, though a point, even the peak, can be some 6% high where the crystal is about to give way. The highest point was then nudged, within that symmetry, and relaxed again more tightly. A fall of under 2% or 0.12 GPa isn't counted as a peak. The peak is the highest calculated point, so its strain can be off by half a step, and its stress can be about 2% low. The runs had no spin, and at the highest stress a start from parallel moments found no lower state. r²SCAN's path was tested near its highest stress, and further back if it was unstable there. The test took the phonons by finite displacements (Phonopy), at the 12 wavevectors of a supercell of 36 atoms with 128 k-points, and long waves in every direction from the elastic constants under that stress. It misses instabilities at other wavevectors, and any that has healed by that strain. Wavevectors are in the conventional cell's reciprocal vectors. There is no spin–orbit coupling, zero-point motion or temperature.", "known_errors": "Values of this sort haven't been checked against measurements. In a sample of cases, a finer k-mesh with less smearing moved most peaks by under 1%, but several metals' by up to 7%. Where a curve pauses, the mesh can also decide whether that pause counts as the first peak, and so change the value severalfold. Single points in a second code, our DFT code, on the same structures gave most peak stresses within 2%, and all over 1 GPa within 6%. A metal's first slope is less certain than its peak. ", "peak_stress_GPa": {"r2SCAN": 30.5, "PBEsol": 28.8, "RPBE": 26.4}, "agreement": "The methods span 4.1 GPa, or 14% of their mean size.", "strain_at_the_peak_percent": {"r2SCAN": 24.5, "PBEsol": 24.5, "RPBE": 24.5}, "how_the_path_ends": {"r2SCAN, PBEsol and RPBE": "The stress passes through a smooth peak."}, "earlier_instability": "In r²SCAN no tested phonon or long wave is clearly unstable at a strain of 21.0%, where the stress is 96% of its highest.", "unstrained_crystal": {"space_group": "I4/mmm (139)", "conventional_cell_to_which_the_indices_refer": {"r2SCAN": {"a_ang": 3.213, "c_ang": 7.838}, "PBEsol": {"a_ang": 3.203, "c_ang": 7.844}, "RPBE": {"a_ang": 3.241, "c_ang": 7.923}}, "structure_r2SCAN": {"cell_ang": [[2.251, -3.931, 0.0], [4.53, 0.0, 0.0], [-3.391, 1.966, 2.272]], "atoms_ang": ["Mo 0.000 0.000 0.000", "Si 2.275 -1.319 0.000", "Si 4.506 -2.612 0.000"]}}, "path_r2SCAN": {"columns": ["strain_percent", "stress_GPa", "enthalpy_meV_per_atom", "volume_change_percent", "strain_along_z_percent", "the_Si–Si_bond_that_stretches_most_ang"], "rows": ["0.0 | 0.0 | 0.0 | 0.0 | 0.0 | 2.638", "1.4 | 2.67 | 1.6 | 0.0 | 0.0 | 2.653", "3.5 | 6.62 | 9.8 | 0.1 | 0.1 | 2.68", "7.0 | 12.9 | 38.7 | 0.3 | 0.4 | 2.729", "10.5 | 18.6 | 85.5 | 0.7 | 0.8 | 2.781", "14.0 | 23.3 | 147.6 | 1.2 | 1.4 | 2.835", "17.5 | 27.0 | 222.0 | 1.9 | 2.2 | 2.886", "21.0 | 29.4 | 305.3 | 2.6 | 3.0 | 2.938", "24.5 | 30.5 | 393.1 | 3.5 | 3.9 | 2.99", "28.0 | 30.1 | 481.6 | 4.5 | 5.0 | 3.038", "31.5 | 27.9 | 565.3 | 5.4 | 6.0 | 3.075"]}, "tests_of_stability_r2SCAN": {"columns": ["strain_percent", "lowest_phonon", "stiffness_of_the_softest_long_wave_GPa"], "rows": ["21.0 | 1.09 THz at q = (0.5, -0.5, 0) | 46.7"]}, "path_PBEsol_strain_percent_and_stress_GPa": "0.0 0.0; 1.4 2.57; 3.5 6.39; 7.0 12.4; 10.5 17.8; 14.0 22.2; 17.5 25.6; 21.0 27.9; 24.5 28.8; 28.0 28.3; 31.5 26.2", "path_RPBE_strain_percent_and_stress_GPa": "0.0 0.0; 1.4 2.39; 3.5 5.93; 7.0 11.5; 10.5 16.4; 14.0 20.5; 17.5 23.6; 21.0 25.6; 24.5 26.4; 28.0 26.0; 31.5 23.9", "at_the_highest_stress_r2SCAN": {"space_group": "P-1 (2)", "stresses_xx_yy_zz_yz_xz_xy_GPa_tension_positive": [-0.01, 0.0, 0.0, -0.01, 30.5, -0.01], "bonds_in_the_cell_with_their_lengths_unstrained_and_here_ang": ["1 Si–Si: 2.64 to 2.99", "2 Mo–Si: 2.61 to 2.94", "2 Mo–Si: 2.61 to 2.61", "2 Mo–Si: 2.63 to 2.63", "1 Si–Si: 2.58 to 2.58", "1 Si–Si: 2.64 to 2.63", "2 Mo–Si: 2.61 to 2.60", "1 Si–Si: 2.64 to 2.62", "2 Mo–Si: 2.61 to 2.54", "1 Si–Si: 2.64 to 2.53"], "structure": {"cell_ang": [[2.263, -3.922, 0.0], [4.52, 0.0, 0.0], [-2.835, 2.038, 2.361]], "atoms_ang": ["Mo 0.000 0.000 0.000", "Si 2.277 -1.311 0.007", "Si 4.506 -2.611 -0.007"]}}, "run_times": ["r²SCAN relaxation of the crystal, in VASP, 2 runs (3 atoms): 118 to 440 s each on 16 vCPUs (AMD EPYC).", "r²SCAN relaxations along the path, in VASP, 4 runs (3 atoms): 1,374 to 1,976 s each on 16 vCPUs (AMD EPYC).", "r²SCAN single point at the peak, and a trial of moments, in VASP (3 atoms): 1,507 s on 16 vCPUs (AMD EPYC).", "r²SCAN phonons and stiffness of the unstrained crystal, in VASP (24 atoms): 1,636 s on 32 vCPUs (AMD EPYC).", "r²SCAN phonons and stiffness of the strained crystal, in VASP (36 atoms): 13,989 s on 32 vCPUs (AMD EPYC).", "PBEsol relaxation of the crystal, in VASP (3 atoms): 78 s on 16 vCPUs (AMD EPYC).", "PBEsol relaxations along the path, in VASP, 2 runs (3 atoms): 908 to 1,295 s each on 16 vCPUs (AMD EPYC).", "RPBE relaxation of the crystal, in VASP (3 atoms): 104 s on 16 vCPUs (AMD EPYC).", "RPBE relaxations along the path, in VASP, 2 runs (3 atoms): 299 to 1,417 s each on 16 vCPUs (AMD EPYC, Intel Xeon)."]}